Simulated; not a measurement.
{"material": "Pm-3m RbHgF₃(100) on P2₁3 RuSi(100)", "family": "junctions of semiconductors and insulators", "design": {"substrate": "RuSi", "film": "RbHgF3", "fit": 1}, "method": "One abrupt interface between two stoichiometric slabs in vacuum, at 0 K, with the film strained to the substrate. Indices are on the axes of each space group's standard setting. Each crystal was relaxed beforehand in r²SCAN+rVV10 in VASP. The learned potential PET-MAD ranked its faces and endings, and with D3 chose the arrangement, and but for magnetic metals and some other magnets set the film's thinning and inner displacements and each slab's far face, which DFT holds as they are. r²SCAN+rVV10 in our DFT code (PAW, 480 eV, dipole correction) relaxed up to 6 Å on each side of the interface, and the same atoms of each slab alone, for up to three pairs of endings. The values are those of the pair with the highest work of separation less the cost of its two cuts, which is the potential's less what the bare slabs gain in DFT. Band edges are those of the unstrained bulk crystals in HSE06, plus any spin–orbit shift from r²SCAN in VASP, lined up by the atoms' potentials in each slab's middle, and followed to the interface along any field there.", "check_against_measurements": {"summary": "The valence offsets were compared with published measurements on 103 pairs, whatever face was measured, and the conduction offsets on 40, many of them derived from measured gaps. They were 0.91 and 0.93 eV off (root mean square). Half of the valence offsets were within 0.38 eV, but 19 missed by over 1 eV, and the worst by 3.9 eV. Sorted afterwards, those with a face that is said to be made neutral by a partly filled plane, or with a warning of a field, did no better than predicting no change, and those with a gap of over 6 eV were about 1.2 eV off. The work and the dipole are unchecked. About a fifth of the library was added after this comparison: most of its magnets, ordered alloys and semimetals, every crystal of over 24 atoms, and those with Pr, Nd or a noble gas.", "properties": {"valence offset": {"bar": "missed, with a mean error in a change of 0.92 eV, against a bar of 0.35 and 1.76 for predicting no change", "least_change_taken_as_resolved": "0.95 eV"}, "conduction offset": {"bar": "missed, with a mean error in a change of 0.70 eV, against a bar of 0.35 and 1.42 for predicting no change", "least_change_taken_as_resolved": "0.95 eV"}}}, "warnings": ["Nothing tests how far the two crystals would react in time, or whether this interface could be grown. Other faces, endings or oxygen contents can give very different values."], "caution": "Some of these results are doubtful; see the notes after them.", "substrate": {"formula": "RuSi", "space_group": "P2_13", "lattice_lengths_A": [4.701, 4.701, 4.701], "face": "(100)", "cells_in_the_ending": 1, "outer_planes_before_relaxing": "RuSi, RuSi at 1.1 Å, RuSi at 2.4 Å", "on_the_relaxed_bare_face": "each element's outermost atom lies at a depth of 0.0 Å for Ru and 0.0 Å for Si", "hse06_gap_eV": 0.7, "r2scan_rvv10_gap_without_spin_orbit_coupling_eV": 0.3, "spin_orbit_coupling_included": true, "bare_ionisation_energy_eV": 4.97, "bare_electron_affinity_eV": 4.27}, "film": {"formula": "RbHgF3", "space_group": "Pm-3m", "lattice_lengths_A": [4.53, 4.53, 4.53], "face": "(100)", "cells_in_the_ending": 1, "outer_planes_before_relaxing": "HgF₂, RbF at 2.3 Å", "on_the_relaxed_bare_face": "each element's outermost atom lies at a depth of 0.0 Å for F, 0.1 Å for Hg and 2.7 Å for Rb", "note": "The lattice lengths are the unstrained crystal's, and the bare levels the strained film's.", "hse06_gap_eV": 2.22, "r2scan_rvv10_gap_without_spin_orbit_coupling_eV": 1.08, "spin_orbit_coupling_included": true, "bare_ionisation_energy_eV": 6.92, "bare_electron_affinity_eV": 4.7}, "fit": "1 cell of RbHgF₃(100) on 1 of RuSi(100), with [001] along [010], in 22.1 Å² and 65 atoms; the film is strained by +3.8% and +3.8% in the plane and −2.4% along its normal", "values": {"valence_offset_eV": -1.58, "conduction_offset_eV": -0.06, "work_of_separation_J_per_m2": 2.36, "shortest_distance_across_A": 1.75, "interface_dipole_eV": 0.37, "alignment": "between types I and II, as the two conduction edges are nearly level"}, "standard_errors": {"valence_offset_eV": 0.2, "conduction_offset_eV": 0.2, "interface_dipole_eV": 0.2}, "definitions": {"valence_offset_eV": "The film's valence edge less the substrate's.", "conduction_offset_eV": "The film's conduction edge less the substrate's.", "work_of_separation_J_per_m2": "The energy to part the interface into two relaxed slabs, with the film still strained.", "shortest_distance_across_A": "The shortest distance between an atom of the substrate and one of the film.", "interface_dipole_eV": "How far joining raises the film's levels against the substrate's, from where a common vacuum level puts them.", "standard_errors": "Rough allowances for tied endings, a field in a slab, charge in r²SCAN's bands or a semimetal's gap on the k-mesh. They aren't statistical, and leave out the method's own error."}, "search": ["the learned potential PET-MAD, with D3's dispersion, relaxed 32 placings of 2 pairs of endings, and has a work of separation of 2.51 J/m² for this one", "RuSi ends, before relaxing and in one cell of its face, in RuSi, RuSi at 1.1 Å, RuSi at 2.4 Å", "RbHgF₃ ends, before relaxing and in one cell of its face, in HgF₂, RbF at 2.3 Å"], "other_endings": ["in the same DFT with RbHgF₃ ending in RbF, HgF₂ at 2.3 Å, which ranks 1.42 J/m² behind: valence offset −1.82 eV, conduction offset −0.29 eV, dipole −0.54 eV and work of separation 0.95 J/m², with a bare ionisation energy of 6.25 eV for RbHgF₃ and F–Ru nearest across (its joined cell's furthest atom, of Rb, moved 0.68 Å; less sure, for a field in a slab and states deep in a bare slab's gap)"], "bonding": "shortest distance across 1.75 Å (F–Si, the film's atom first); contacts within 1.17 times their covalent radii and 0.7 Å of both atoms' shortest: F–Si 4.5 per nm² at 1.75 Å, F–Ru 9.0 per nm² at 2.16–2.24 Å, Hg–Ru 4.5 per nm² at 2.66 Å", "structure": {"cell_A": [[4.701, 0.0, 0.0], [0.0, 4.701, 0.0], [0.0, 0.0, 57.6]], "symbols": "Ru Si Si Ru Ru Si Si Ru Ru Si Si Ru Ru Si Si Ru Ru Si Si Ru Ru Si Si Ru Ru Si Si Ru Ru Si Si Ru Ru Si Si Ru Ru Si Si Ru Rb F Hg F F Rb F Hg F F Rb F Hg F F Rb F Hg F F Rb F Hg F F", "substrate_atoms": 40, "positions_from_the_learned_potential_A": [[0.49, 2.01, 7.14], [2.88, 2.8, 7.17], [0.42, 4.34, 7.87], [2.85, 0.48, 8.02], [1.84, 2.91, 9.35], [4.28, 1.94, 9.36], [1.95, 0.43, 10.23], [4.15, 4.15, 10.37], [0.55, 1.79, 11.59], [2.77, 2.77, 11.74], [0.41, 4.29, 12.56], [2.92, 0.56, 12.72], [1.79, 2.92, 13.94], [4.29, 1.94, 14.09], [1.94, 0.41, 14.91], [4.14, 4.14, 15.07], [0.56, 1.79, 16.29], [2.76, 2.76, 16.44], [0.41, 4.29, 17.27], [2.92, 0.56, 17.42], [1.79, 2.92, 18.64], [4.29, 1.94, 18.79], [1.94, 0.41, 19.62], [4.14, 4.14, 19.77], [0.56, 1.79, 20.99], [2.76, 2.76, 21.14], [0.41, 4.29, 21.97], [2.92, 0.56, 22.12], [1.79, 2.92, 23.34], [4.29, 1.94, 23.49], [1.93, 0.41, 24.31], [4.14, 4.14, 24.47], [0.56, 1.79, 25.68], [2.75, 2.77, 25.81], [0.38, 4.29, 26.7], [2.88, 0.57, 26.79], [1.79, 2.88, 28.04], [4.28, 1.99, 28.12], [1.66, 0.56, 28.84], [4.24, 4.31, 29.05], [4.01, 0.59, 49.93], [1.64, 2.95, 50.46], [1.66, 2.94, 48.32], [1.66, 0.59, 48.17], [4.01, 2.94, 48.17], [4.01, 0.59, 45.96], [1.66, 2.94, 46.11], [1.66, 2.94, 43.9], [1.66, 0.59, 43.9], [4.01, 2.94, 43.9], [4.01, 0.59, 41.69], [1.66, 2.94, 41.69], [1.66, 2.94, 39.48], [1.66, 0.59, 39.48], [4.01, 2.94, 39.48], [4.01, 0.59, 37.27], [1.66, 2.94, 37.27], [1.66, 2.94, 35.06], [1.66, 0.59, 35.06], [4.01, 2.94, 35.06], [4.02, 0.75, 33.2], [1.71, 2.46, 32.81], [1.69, 2.88, 30.69], [2.72, 0.61, 30.25], [4.15, 3.52, 31.16]], "relaxed_positions_A": [[0.49, 2.01, 7.14], [2.88, 2.8, 7.17], [0.42, 4.34, 7.87], [2.85, 0.48, 8.02], [1.84, 2.91, 9.35], [4.28, 1.94, 9.36], [1.95, 0.43, 10.23], [4.15, 4.15, 10.37], [0.55, 1.79, 11.59], [2.77, 2.77, 11.74], [0.41, 4.29, 12.56], [2.92, 0.56, 12.72], [1.79, 2.92, 13.94], [4.29, 1.94, 14.09], [1.94, 0.41, 14.91], [4.14, 4.14, 15.07], [0.56, 1.79, 16.29], [2.76, 2.76, 16.44], [0.41, 4.29, 17.27], [2.92, 0.56, 17.42], [1.79, 2.92, 18.64], [4.29, 1.94, 18.79], [1.94, 0.41, 19.62], [4.14, 4.14, 19.77], [0.56, 1.79, 20.99], [2.76, 2.76, 21.14], [0.41, 4.29, 21.97], [2.92, 0.56, 22.12], [1.79, 2.92, 23.34], [4.29, 1.94, 23.49], [1.94, 0.41, 24.33], [4.14, 4.13, 24.46], [0.53, 1.8, 25.68], [2.74, 2.77, 25.83], [0.4, 4.27, 26.67], [2.88, 0.55, 26.77], [1.79, 2.84, 28.06], [4.28, 1.94, 28.13], [1.61, 0.52, 28.81], [4.24, 4.25, 29.05], [4.21, 0.62, 49.98], [1.84, 2.98, 50.51], [1.86, 2.97, 48.37], [1.86, 0.62, 48.22], [4.21, 2.97, 48.22], [4.21, 0.61, 46.01], [1.86, 2.97, 46.16], [1.87, 2.97, 43.95], [1.87, 0.62, 43.95], [4.22, 2.97, 43.95], [4.22, 0.62, 41.74], [1.87, 2.97, 41.74], [1.87, 2.97, 39.53], [1.87, 0.62, 39.53], [4.22, 2.97, 39.53], [4.22, 0.62, 37.32], [1.87, 2.97, 37.32], [1.87, 2.97, 35.11], [1.87, 0.62, 35.11], [4.22, 2.97, 35.11], [4.23, 0.74, 33.28], [1.95, 2.5, 32.87], [1.96, 2.82, 30.72], [2.61, 0.51, 30.25], [4.48, 3.74, 31.13]], "largest_force_eV_per_A": 0.035}, "notes_on_the_results": {"warnings": ["Alone, the slab of RuSi has states deep in its gap, as a face that isn't fully reconstructed does. Its bare levels, the dipole and the work may therefore be far from a real surface's, and so may the line-up where the crystals hardly bond.", "The slab of RbHgF₃ carries a field, by which its levels are put 0.15 eV lower at the interface than in its middle. The values are less sure for that.", "In r²SCAN's narrower gaps the two crystals' bands overlap, so charge that passes between them may make the offsets too small.", "Alone, the slab of RbHgF₃ has rearranged, moving an atom of F by 1.5 Å. Its bare levels are that slab's, and the work is measured against it."]}, "run_times": ["structure search with the learned potential PET-MAD and D3 (65 atoms): 151 s on 16 vCPUs (AMD EPYC).", "r²SCAN+rVV10 potentials and edges of a bulk crystal in our DFT code, 2 runs (5 to 8 atoms): 4 to 6 s each on 16 vCPUs (AMD EPYC).", "HSE06 band edges of a bulk crystal in our DFT code, 2 runs (5 to 8 atoms): 5 to 9 s each on 16 vCPUs (AMD EPYC).", "r²SCAN+rVV10 relaxation of a slab in our DFT code, 5 runs (25 to 65 atoms): 29 to 262 s each on 16 vCPUs (AMD EPYC, Intel Xeon).", "r²SCAN+rVV10 single point of a slab in our DFT code, 5 runs (25 to 65 atoms): 36 to 150 s each on 16 vCPUs (Intel Xeon)."]}